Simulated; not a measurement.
{"formula": "Na3Cm2(BO3)3", "space_group": "Amm2", "property": "magnetic ordering temperature, exchange couplings and magnons", "method": {"name": "r²SCAN fit to collinear orders' energies, with a classical Monte Carlo", "program": "The DFT code and UppASD 6.0.2", "known_error": "Our tests had too few crystals with such spins to give its error."}, "notes": ["These values belong to the calculated collinear order, which may well not be the real one, and another order would have others.", "The couplings are from the energies of collinear orders, with the relaxed crystal held. 15 runs were made, in cells of up to 34 atoms. The k-meshes have 24 to 48 points.", "The Curie–Weiss temperature is much rougher than an ordering temperature, and can have the wrong sign where couplings compete.", "With the same couplings, quantum spins S would have mean-field and Curie–Weiss temperatures (S + 1)/S times as large as these classical ones.", "The remaining notes are on the crystal's structure and ground state.", "Nearly all the compounds of Cm from which the hull is built are copies of like elements' compounds, so a missing competing phase is likelier than usual.", "The gap in r²SCAN is typically 20 to 30% too narrow, by our tests.", "With spin–orbit coupling a gap in r²SCAN is usually too narrow, so it needn't be nearer the real one than the gap without.", "r²SCAN can choose the wrong magnetic order, or give one to a crystal that really has none."], "caution": "Some of these results are doubtful; see the notes after them.", "structure": {"cell": {"a": 5.104, "b": 11.181, "c": 7.043}, "sites": [["Na", "2a", 0, 0, 0], ["Na", "2a", 0, 0, 0.4307], ["Na", "2b", 0.5, 0, 0.6808], ["Cm", "4e", 0.5, 0.2115, 0.3123], ["B", "2b", 0.5, 0, 0.089], ["B", "4d", 0, 0.2187, 0.6361], ["O", "2b", 0.5, 0, 0.2864], ["O", "4d", 0, 0.1688, 0.2155], ["O", "4e", 0.5, 0.1063, 0.9941], ["O", "8f", 0.2348, 0.161, 0.6033]], "relaxed_in": "r²SCAN", "starting_structure": "a guess, made by putting other elements into another crystal's structure, with its cell estimated from like compounds, by learned potentials and a fit to DFT's volumes"}, "values": {"neel_temperature_K": null}, "ground_state": {"method": "r²SCAN", "program": "dft", "energy_above_hull_meV_per_atom": 0, "magnetic_order": "antiferromagnetic"}, "notes_on_the_results": {"notes": ["Because of the f moments of Cm, none of the figures below is given as a value.", "They are fitted to E = −Σ J e·e over pairs of unit vectors, so a positive J favours parallel spins. There are 7 couplings, out to 6.6 Å, which take in those of longer bonds. Of the couplings, 1 is too small to tell from none, and taken as none. The fit misses the energies by 0.01 meV per spin, where those energies span 6.5 meV per spin. The spins are Cm 7.0 μB, by the orders' net moments. Spin–orbit coupling is left out, and the functional describes the f moments of Cm badly, so what follows may be far from the truth.", "The chief couplings in meV, each with the first atom's number of such neighbours and how their spins lie: Cm–Cm −2.87 (2 at 3.63 Å, opposed), −0.46 (1 at 4.73 Å, opposed), −0.09 (2 at 5.10 Å, parallel), −0.02 (4 at 6.26 Å, opposed), −0.08 (1 at 6.45 Å, opposed), −0.01 (2 at 6.61 Å, parallel).", "All of one atom's couplings add up to: Cm +6.17 meV. In such a sum each counts as positive where it favours this order. In the model, parallel spins lie 6.4 meV per spin above this order, with the structure held.", "Cooled in UppASD, the model ends in another collinear order, 0.10 meV per spin below this order. That gain is 3.0% of the cooled state's energy. In that state the Cm–Cm pairs at 5.10 Å that are parallel in this order have a mean cosine of −1.00, and the Cm–Cm pairs at 6.26 Å that are opposed in this order have a mean cosine of +1.00.", "In a classical Monte Carlo (UppASD) the cooled state orders at 9.0 K, against 25 K in mean field. That state isn't the collinear order that was calculated. The Curie–Weiss temperature is −25 K for these classical spins."]}, "run_times": {"this_property": ["r²SCAN single point, 11 runs (spin-polarised): from 59 s (17 atoms, 48 k-points) to 2.6 min (34 atoms, 24 k-points) on 4 vCPUs (Intel Xeon), summing to 23 min.", "r²SCAN single point, 4 runs (34 atoms, 24 k-points, spin-polarised): 30 to 49 s each on 16 vCPUs (Intel Xeon), summing to 2.9 min.", "UppASD, classical Heisenberg Monte Carlo temperature scan with the model's ground state (2 spins and 12 couplings per cell, supercells of some thousands of spins): 16 s on 16 vCPUs (Intel Xeon).", "Together these used 2.4 vCPU-hours."]}}